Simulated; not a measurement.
{"series": "Pairs of C on a site of O with a defect between the sites in β-Ga2O3, at the charge +1", "what_changes": "the partner", "about": "These values are gathered from the members' own records, and the series may have further members that aren't given here. A pair of members is compared in the methods that have both. The methods disagree on it if two put it in opposite orders, each by more than any stated margin, and it's otherwise too close to tell if one is within that margin. Signs are counted likewise. A percentage is null where the mean size is within the margin. Agreement between methods doesn't show that they're right.", "quantities": [{"quantity": "the relaxation volume with the Fermi level tied to the conduction band's edge, in Å³", "methods_and_checks": ["Plane-wave PAW DFT, from supercells' stresses, with each method on its own lattice. Against measurements, and as a share of their mean size, HSE06 missed the volumes of 12 dopants in Si, Ge, GaAs and diamond by 20% on average, the pressure shifts of 16 levels in Si, Ge, GaAs and InP by 19%, and the traceless dipoles of 6 defects in Si and diamond by 26%, with every clear sign right. Most of those levels' shifts are largely the band's own. No other host was checked, and so no oxide or nitride."], "members": [{"member": "an interstitial Ga", "HSE06": 28.8, "DD-r²SCAN": 28.1, "r²SCAN": 28.5}, {"member": "an interstitial H", "HSE06": 16.0, "DD-r²SCAN": 15.6, "r²SCAN": 15.6}, {"member": "an interstitial Li", "HSE06": 18.1, "DD-r²SCAN": 17.8, "r²SCAN": 18.1}], "agreement": {"margin": 0.7, "all methods": {"on_each_member's_sign": {"agree": 3, "disagree": 0}, "on_each_pair's_order": {"agree": 3, "disagree": 0}}, "DD-r²SCAN against HSE06": {"on_each_member's_sign": {"agree": 3, "disagree": 0}, "on_each_pair's_order": {"agree": 3, "disagree": 0}, "mean_difference": -0.467, "mean_absolute_difference_as_percent_of_the_mean_size": 2.2, "mean_absolute_difference_in_changes_between_members_as_percent_of_their_mean_size": 3.1}, "r²SCAN against HSE06": {"on_each_member's_sign": {"agree": 3, "disagree": 0}, "on_each_pair's_order": {"agree": 3, "disagree": 0}, "mean_difference": -0.233, "mean_absolute_difference_as_percent_of_the_mean_size": 1.1, "mean_absolute_difference_in_changes_between_members_as_percent_of_their_mean_size": 3.1}}}]}